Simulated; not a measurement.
{"formula": "ZrAgZn2", "space_group": "Cmcm", "property": "plasma frequency and Fermi velocity", "method": {"name": "r²SCAN", "program": "The DFT code and BoltzTraP2 26.3.1", "known_error": "In our tests on 28 metals, its plasma frequencies missed the measured ones by 13% in the median and were mostly too high, most of all in the magnets Fe and FeSn, at 1.7 and 2.6 times the measured."}, "notes": ["BoltzTraP2 interpolated the bands from 1785 irreducible k-points. The sums over the Fermi surface are at 300 K, without spin–orbit coupling. The plasma frequency is Drude's, unscreened. All electrons are taken to have one mean free path λ, which isn't calculated. Correlations that make electrons heavier are left out."], "values": {"plasma_frequency_eV": 3.81, "rms_fermi_velocity_1e5_m_per_s": 3.91, "resistivity_times_mean_free_path_1e-16_ohm_m2": 15.0, "lowest_plasma_frequency_eV": 3.51, "highest_plasma_frequency_eV": 4.01, "resistivity_times_mean_free_path_along_best_axis_1e-16_ohm_m2": 14.5, "resistivity_times_mean_free_path_along_worst_axis_1e-16_ohm_m2": 15.8}, "structure": {"cell": {"a": 4.362, "b": 9.929, "c": 6.281}, "sites": [["Zr", "4c", 0, 0.087, 0.25], ["Ag", "4c", 0, 0.7973, 0.25], ["Zn", "8f", 0, 0.3813, 0.0516]], "relaxed_in": "r²SCAN", "starting_structure": "a guess, made by putting other elements into a known structure and scaling its cell"}, "ground_state": {"method": "r²SCAN", "program": "dft", "energy_above_hull_meV_per_atom": 113, "magnetic_order": "none"}, "notes_on_the_results": {"notes": ["The plasma frequency is 4.01 eV along b, 3.90 along a and 3.51 along c, with a root mean square of 3.81. On their own k-mesh, these sums have 0.62 states per eV and atom at the Fermi level.", "The resistivity times λ is 14.5 × 10⁻¹⁶ Ω m² along a, 14.8 along b and 15.8 along c, with a harmonic mean of 15.0."]}, "run_times": {"this_property": ["r²SCAN single point with band energies (8 atoms, 320 k-points, bands at 108 k-points): 23 s on 4 vCPUs (Intel Xeon).", "r²SCAN single point with band energies, 7 runs (8 atoms, 320 k-points): from 11 s (bands at 892 k-points) to 24 s (bands at 320 k-points) on 16 vCPUs, summing to 1.9 min.", "BoltzTraP2, band interpolation and Boltzmann transport, 4 runs (8 atoms, 7 bands): from 5 s (108 irreducible k-points) to 19 s (1,785 irreducible k-points) on 4 vCPUs (Intel Xeon), summing to 36 s.", "Together these used 34 vCPU-minutes."]}}